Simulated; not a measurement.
{"formula": "SnGe2O4", "space_group": "P4_2/mbc", "property": "lattice thermal conductivity", "of": {"temperature_K": 300}, "method": {"name": "the phonons' Boltzmann equation with three-phonon, four-phonon and isotope scattering, and wave-like tunnelling between branches, on forces from r²SCAN", "program": "The DFT code, phono3py 4.13 and FourPhonon 1.3, with our own scripts for the force constants", "known_error": "In our test of r²SCAN near 300 K on 44 crystals that are bonded in three dimensions, it lay typically 13% above single crystals' measured values and 50% above polycrystals', and one in ten was off by a factor of 2."}, "notes": ["The crystal is taken as perfectly ordered, and any mixing of its elements on one kind of site, as in a solid solution, would usually lower the conductivity, and greatly if their masses differ widely.", "The conductivity is a mean over directions, for the perfect lattice as it is at 0 K, whether or not that survives to this temperature.", "The force constants were fitted to the forces in 50 randomly displaced supercells, with Born charges found by perturbation theory with r²SCAN.", "The strongest bonds set the cubic forces' share, which says little of a loosely held atom.", "The carriers' medians are weighted by the heat that each mode carries, and that of the free path needn't be the product of the other two. These medians follow whichever modes still carry the heat, so more scattering can raise them.", "Branches are counted from the lowest at each wavevector.", "The phonons' mesh has 225 wavevectors, and a listed mode's share of the heat is that of all its equivalent wavevectors together. The modes nearest Γ also stand for the longer waves that the mesh misses, so their shares, and those of the lowest frequencies, depend on the mesh.", "Tunnelling between branches is in the conductivity, and is left out of the shares of the heat and of the medians.", "The grains' walls are taken to scatter every phonon. The values by axis within one grain have the bulk crystal's tunnelling.", "Wavevectors q are in the reciprocal axes of the conventional cell.", "The values leave out spin–orbit coupling.", "The remaining notes are on the crystal's structure and ground state.", "The gap in r²SCAN is typically 20 to 30% too narrow, by our tests."], "values": {"conductivity_W_per_m_K": 9.1, "conductivity_by_axis_W_per_m_K": {"a": 7.6, "b": 7.6, "c": 12}, "isotopically_pure_conductivity_W_per_m_K": 9.3, "conductivity_in_100_nm_grains_W_per_m_K": 4.7, "conductivity_by_axis_within_one_100_nm_grain_W_per_m_K": {"a": 3.7, "b": 3.7, "c": 6.7}, "frequency_below_which_heat_is_carried_in_100_nm_grains_cm-1": {"50%": 59, "90%": 199}, "percent_of_heat_by_the_lowest_three_branches_in_100_nm_grains": 62, "lattice_thermal_diffusivity_mm2_per_s": 4.1, "isochoric_heat_capacity_MJ_per_m3_K": 2.21, "heat_carriers": {"median_free_path_nm": 110, "median_speed_km_per_s": 2.7, "median_lifetime_ps": 33, "percent_of_heat_capacity_that_carries_half_the_heat": 0.69}, "frequency_below_which_heat_is_carried_cm-1": {"50%": 43, "90%": 121}, "percent_of_heat_by_frequency_cm-1": {"0 to 25": 11, "25 to 50": 48, "50 to 75": 24, "75 to 100": 6, "100 to 125": 2, "125 to 150": 2, "150 to 175": 1, "175 to 200": 1, "200 to 225": 1, "over 225": 4}, "percent_of_heat_by_branch": {"1": 32, "2": 24, "3": 22, "4": 4, "5": 2, "6": 1, "7 to 84": 15}, "modes_that_carry_the_most_heat": [{"branch": 3, "at": "q = (1/5, 0, 1/9)", "equivalent_wavevectors": 8, "frequency_cm-1": 47, "speed_km_per_s": 4.7, "lifetime_ps": 38, "percent_of_heat": 5.5}, {"branch": 3, "at": "q = (1/5, 0, 0)", "equivalent_wavevectors": 4, "frequency_cm-1": 32, "speed_km_per_s": 3.9, "lifetime_ps": 72, "percent_of_heat": 4.4}, {"branch": 3, "at": "q = (0, 0, 1/9)", "equivalent_wavevectors": 2, "frequency_cm-1": 36, "speed_km_per_s": 5.6, "lifetime_ps": 92, "percent_of_heat": 4.0}, {"branch": 1, "at": "q = (2/5, 1/5, 1/9)", "equivalent_wavevectors": 16, "frequency_cm-1": 37, "speed_km_per_s": 3.4, "lifetime_ps": 36, "percent_of_heat": 3.9}, {"branch": 1, "at": "q = (1/5, 0, 1/9)", "equivalent_wavevectors": 8, "frequency_cm-1": 27, "speed_km_per_s": 2.6, "lifetime_ps": 82, "percent_of_heat": 3.6}, {"branch": 2, "at": "q = (1/5, 0, 1/9)", "equivalent_wavevectors": 8, "frequency_cm-1": 31, "speed_km_per_s": 3.1, "lifetime_ps": 60, "percent_of_heat": 3.5}, {"branch": 2, "at": "q = (1/5, 0, 0)", "equivalent_wavevectors": 4, "frequency_cm-1": 28, "speed_km_per_s": 3.4, "lifetime_ps": 78, "percent_of_heat": 3.5}, {"branch": 1, "at": "q = (1/5, 0, 0)", "equivalent_wavevectors": 4, "frequency_cm-1": 21, "speed_km_per_s": 2.6, "lifetime_ps": 130, "percent_of_heat": 3.5}], "heat_capacity_weighted_anharmonic_linewidth_percent_of_frequency": 2.1, "cubic_forces_at_classical_thermal_displacements_percent_of_harmonic": 16, "four_phonon_percent_of_heat_carrying_phonons_scattering": 5, "tunnelling_percent_of_conductivity": 4}, "structure": {"cell": {"a": 8.339, "c": 6.073}, "sites": [["Sn", "4d", 0, 0.5, 0.25], ["Ge", "8h", 0.1585, 0.1711, 0], ["O", "8g", 0.3236, 0.8236, 0.25], ["O", "8h", 0.1082, 0.6269, 0]], "relaxed_in": "r²SCAN", "starting_structure": "a guess, made by putting other elements into another crystal's structure, and relaxing or resizing it with learned potentials"}, "ground_state": {"method": "r²SCAN", "program": "dft", "energy_above_hull_meV_per_atom": 142, "magnetic_order": "none"}, "notes_on_the_results": {"notes": ["The conductivity would be 5% higher without four-phonon scattering, and 1% lower in the relaxation-time approximation.", "Our own correction for the longest sound waves, which phono3py's mesh samples poorly, gives 15% of the conductivity.", "Tunnelling isn't calculated again for the mean values without four-phonon scattering, with one isotope of each element and in grains, but is held at 0.33 W/(m K).", "By the fitted force constants, the lowest optical mode at Γ is 75 cm⁻¹, with 72% of its kinetic energy on Ge, 17% on Sn and 12% on O; and the lowest mode of the waves that double the cell, at M, is 26 cm⁻¹, moving the atoms mostly perpendicular to c, with 46% of its kinetic energy on Sn, 36% on Ge and 18% on O. Under 40 cm⁻¹ the fit can be off by tens of cm⁻¹, and can hide a weak instability.", "A separate calculation of its harmonic spectrum, by frozen waves, found no imaginary mode at its own wavevectors."]}, "run_times": {"this_property": ["Drawing of randomly displaced supercells: 4 s on 4 vCPUs (AMD EPYC).", "r²SCAN single point, 50 runs: from 12 s (84 atoms, 4 k-points) to 69 s (140 atoms, 2×2×2 k-mesh) on 16 vCPUs (AMD EPYC), summing to 20 min.", "r²SCAN single point, 4 runs (84 atoms, 2 k-points): 26 to 30 s each on 4 vCPUs (AMD EPYC), summing to 1.9 min.", "r²SCAN DFPT permittivity and Born charges with their ground state (28 atoms, 54 k-points, further k-points of its own for the field's response): 47 s on 16 vCPUs (AMD EPYC).", "phono3py and FourPhonon, phonon Boltzmann transport with three-phonon scattering and randomly sampled four-phonon processes, after a fit of force constants to given forces (28 atoms, 225 three-phonon q-points): 4.2 min on 16 vCPUs (Intel Xeon).", "Together these used 6.6 vCPU-hours."]}}